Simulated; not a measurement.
{"material": "Pmn2₁ Cu₂HgSiSe₄(010) on Pnma YF₃(101)", "family": "junctions of semiconductors and insulators", "design": {"substrate": "YF3", "film": "Cu2HgSiSe4", "fit": 1}, "method": "One abrupt interface between two stoichiometric slabs in vacuum, at 0 K, with the film strained to the substrate. Indices are on the axes of each space group's standard setting. Each crystal was relaxed beforehand in r²SCAN+rVV10 in VASP. The learned potential PET-MAD ranked its faces and endings, and with D3 chose the arrangement, and but for magnetic metals and some other magnets set the film's thinning and inner displacements and each slab's far face, which DFT holds as they are. r²SCAN+rVV10 in our DFT code (PAW, 480 eV, dipole correction) relaxed up to 6 Å on each side of the interface, and the same atoms of each slab alone, for up to three pairs of endings. The values are those of the pair with the highest work of separation less the cost of its two cuts, which is the potential's less what the bare slabs gain in DFT. Band edges are those of the unstrained bulk crystals in HSE06, plus any spin–orbit shift from r²SCAN in VASP, lined up by the atoms' potentials in each slab's middle, and followed to the interface along any field there.", "check_against_measurements": {"summary": "The valence offsets were compared with published measurements on 103 pairs, whatever face was measured, and the conduction offsets on 40, many of them derived from measured gaps. They were 0.91 and 0.93 eV off (root mean square). Half of the valence offsets were within 0.38 eV, but 19 missed by over 1 eV, and the worst by 3.9 eV. Sorted afterwards, those with a face that is said to be made neutral by a partly filled plane, or with a warning of a field, did no better than predicting no change, and those with a gap of over 6 eV were about 1.2 eV off. The work and the dipole are unchecked. About a fifth of the library was added after this comparison: most of its magnets, ordered alloys and semimetals, every crystal of over 24 atoms, and those with Pr, Nd or a noble gas.", "properties": {"valence offset": {"bar": "missed, with a mean error in a change of 0.92 eV, against a bar of 0.35 and 1.76 for predicting no change", "least_change_taken_as_resolved": "0.95 eV"}, "conduction offset": {"bar": "missed, with a mean error in a change of 0.70 eV, against a bar of 0.35 and 1.42 for predicting no change", "least_change_taken_as_resolved": "0.95 eV"}}}, "warnings": ["Spin–orbit coupling may close or invert Cu₂HgSiSe₄'s gap, which these edges don't allow for, so they may be out by a few tenths of an eV.", "Nothing tests how far the two crystals would react in time, or whether this interface could be grown. Other faces, endings or oxygen contents can give very different values."], "caution": "Some of these results are doubtful; see the notes after them.", "substrate": {"formula": "YF3", "space_group": "Pnma", "lattice_lengths_A": [6.37, 6.835, 4.34], "face": "(101)", "cells_in_the_ending": 1, "outer_planes_before_relaxing": "F, F at 0.6 Å, F₂ at 1.0 Å, Y at 1.3 Å (the cut goes through a plane of F₂, and leaves it partly filled, with F)", "on_the_relaxed_bare_face": "each element's outermost atom lies at a depth of 0.0 Å for F and 1.3 Å for Y", "hse06_gap_eV": 10.31, "r2scan_rvv10_gap_without_spin_orbit_coupling_eV": 8.72, "spin_orbit_coupling_included": true, "bare_ionisation_energy_eV": 10.91, "bare_electron_affinity_eV": 0.59}, "film": {"formula": "Cu2HgSiSe4", "space_group": "Pmn2_1", "lattice_lengths_A": [8.003, 6.772, 6.574], "face": "(010)", "cells_in_the_ending": 1, "outer_planes_before_relaxing": "Cu₂Se₂, SiSe at 1.0 Å, HgSe at 1.3 Å", "on_the_relaxed_bare_face": "each element's outermost atom lies at a depth of 0.0 Å for Se, 0.9 Å for Cu, 1.1 Å for Si and 1.4 Å for Hg", "note": "The lattice lengths are the unstrained crystal's, and the bare levels the strained film's.", "hse06_gap_eV": 1.04, "r2scan_rvv10_gap_without_spin_orbit_coupling_eV": 0.31, "spin_orbit_coupling_included": true, "bare_ionisation_energy_eV": 5.56, "bare_electron_affinity_eV": 4.52}, "fit": "1 cell of Cu₂HgSiSe₄(010) on 1 of YF₃(101), with [001] along [010], in 52.7 Å² and 160 atoms; the film is strained by +4.0% and −3.7% in the plane and +0.5% along its normal", "values": {"valence_offset_eV": 5.25, "conduction_offset_eV": -4.03, "work_of_separation_J_per_m2": 0.43, "shortest_distance_across_A": 2.24, "interface_dipole_eV": -0.1, "alignment": "straddling (type I), with the lower conduction edge in Cu₂HgSiSe₄ and the higher valence edge in Cu₂HgSiSe₄"}, "standard_errors": {}, "definitions": {"valence_offset_eV": "The film's valence edge less the substrate's.", "conduction_offset_eV": "The film's conduction edge less the substrate's.", "work_of_separation_J_per_m2": "The energy to part the interface into two relaxed slabs, with the film still strained.", "shortest_distance_across_A": "The shortest distance between an atom of the substrate and one of the film.", "interface_dipole_eV": "How far joining raises the film's levels against the substrate's, from where a common vacuum level puts them."}, "search": ["the learned potential PET-MAD, with D3's dispersion, relaxed 32 placings, and has a work of separation of 0.45 J/m² for this one", "YF₃ ends, before relaxing and in one cell of its face, in F, F at 0.6 Å, F₂ at 1.0 Å, Y at 1.3 Å (the cut goes through a plane of F₂, and leaves it partly filled, with F)", "Cu₂HgSiSe₄ ends, before relaxing and in one cell of its face, in Cu₂Se₂, SiSe at 1.0 Å, HgSe at 1.3 Å"], "other_endings": [], "bonding": "shortest distance across 2.24 Å (Cu–F, the film's atom first); contacts within 1.17 times their covalent radii and 0.7 Å of both atoms' shortest: Se–Y 3.8 per nm² at 3.33–3.36 Å", "structure": {"cell_A": [[6.835, 0.0, 0.0], [0.0, 7.708, 0.0], [0.0, 0.0, 61.44]], "symbols": "F F F F Y Y F F F F Y Y F F F F F F F F Y Y F F F F Y Y F F F F F F F F Y Y F F F F Y Y F F F F F F F F Y Y F F F F Y Y F F F F F F F F Y Y F F F F Y Y F F F F F F F F Y Y F F F F Y Y F F F F Se Se Cu Cu Se Si Hg Se Se Hg Si Se Cu Cu Se Se Se Se Cu Cu Se Si Hg Se Se Hg Si Se Cu Cu Se Se Se Se Cu Cu Se Si Hg Se Se Hg Si Se Cu Cu Se Se Se Se Cu Cu Se Si Hg Se Se Hg Si Se Cu Cu Se Se", "substrate_atoms": 96, "positions_from_the_learned_potential_A": [[1.71, 5.77, 6.65], [1.71, 2.04, 7.19], [3.79, 0.32, 7.41], [6.47, 0.32, 7.41], [1.71, 4.05, 7.99], [1.71, 7.63, 8.08], [3.89, 3.42, 8.2], [6.36, 3.42, 8.2], [3.09, 5.75, 8.77], [0.33, 5.75, 8.77], [5.13, 1.41, 8.76], [5.13, 4.99, 9.38], [2.98, 1.25, 9.6], [0.44, 1.25, 9.6], [5.13, 7.21, 9.99], [1.71, 3.67, 10.17], [5.13, 2.98, 10.55], [1.71, 7.03, 10.87], [3.86, 5.31, 11.21], [6.39, 5.31, 11.21], [1.71, 1.48, 11.47], [1.71, 5.08, 11.99], [3.86, 0.91, 12.02], [6.39, 0.91, 12.02], [2.99, 3.23, 12.39], [0.43, 3.23, 12.39], [5.13, 6.76, 12.46], [5.13, 2.6, 12.91], [2.99, 6.51, 13.23], [0.43, 6.51, 13.23], [5.13, 4.8, 13.63], [1.71, 1.16, 13.78], [5.13, 0.53, 14.24], [1.71, 4.6, 14.39], [3.85, 2.89, 14.78], [6.4, 2.89, 14.78], [1.71, 6.79, 15.11], [1.71, 2.63, 15.55], [3.85, 6.17, 15.63], [6.4, 6.17, 15.63], [2.99, 0.78, 15.97], [0.43, 0.78, 15.97], [5.13, 4.32, 16.05], [5.13, 0.16, 16.49], [2.99, 4.06, 16.82], [0.43, 4.06, 16.82], [5.13, 2.35, 17.21], [1.71, 6.43, 17.36], [5.13, 5.79, 17.82], [1.71, 2.16, 17.97], [3.85, 0.45, 18.37], [6.4, 0.45, 18.37], [1.71, 4.35, 18.69], [1.71, 0.19, 19.14], [3.85, 3.72, 19.21], [6.4, 3.72, 19.21], [2.99, 6.05, 19.56], [0.43, 6.05, 19.56], [5.13, 1.88, 19.63], [5.13, 5.42, 20.08], [2.99, 1.62, 20.4], [0.43, 1.62, 20.4], [5.13, 7.62, 20.8], [1.71, 3.98, 20.95], [5.13, 3.35, 21.41], [1.71, 7.42, 21.56], [3.85, 5.71, 21.95], [6.4, 5.71, 21.95], [1.71, 1.91, 22.28], [1.71, 5.45, 22.71], [3.85, 1.3, 22.83], [6.4, 1.3, 22.82], [2.98, 3.61, 23.15], [0.44, 3.61, 23.16], [5.13, 7.15, 23.2], [5.13, 3.02, 23.68], [2.98, 6.91, 23.97], [0.44, 6.91, 23.96], [5.13, 5.2, 24.4], [1.7, 1.55, 24.66], [5.13, 0.88, 25.02], [1.71, 5.03, 25.21], [3.83, 3.25, 25.54], [6.41, 3.24, 25.55], [1.71, 7.25, 25.81], [1.7, 3.13, 26.45], [3.79, 6.58, 26.37], [6.48, 6.58, 26.36], [2.97, 1.15, 26.96], [0.46, 1.16, 27.0], [5.12, 4.68, 26.86], [5.13, 0.55, 27.21], [3.07, 4.38, 27.67], [0.33, 4.34, 27.67], [5.08, 2.63, 27.94], [5.15, 6.35, 28.43], [5.38, 6.35, 54.79], [5.38, 2.79, 54.79], [0.71, 6.36, 53.91], [0.71, 2.77, 53.91], [2.2, 4.56, 54.15], [4.49, 4.57, 53.69], [4.43, 0.72, 53.43], [1.71, 0.71, 53.35], [5.05, 4.57, 51.45], [0.93, 4.57, 51.6], [1.02, 0.71, 51.17], [5.56, 0.71, 50.98], [4.35, 6.48, 50.21], [4.35, 2.65, 50.21], [1.93, 6.65, 50.08], [1.93, 2.49, 50.08], [5.35, 6.34, 48.0], [5.35, 2.79, 48.0], [0.93, 6.5, 47.87], [0.93, 2.63, 47.87], [2.12, 4.57, 47.05], [4.44, 4.57, 46.87], [4.32, 0.71, 46.62], [1.65, 0.71, 46.62], [5.06, 4.57, 44.65], [0.9, 4.57, 44.65], [1.02, 0.71, 44.41], [5.54, 0.71, 44.22], [4.35, 6.48, 43.4], [4.35, 2.65, 43.4], [1.93, 6.65, 43.28], [1.93, 2.49, 43.28], [5.35, 6.34, 41.19], [5.35, 2.79, 41.19], [0.93, 6.5, 41.06], [0.93, 2.63, 41.06], [2.12, 4.57, 40.24], [4.44, 4.57, 40.06], [4.32, 0.71, 39.82], [1.65, 0.71, 39.82], [5.06, 4.57, 37.84], [0.9, 4.57, 37.84], [1.02, 0.71, 37.6], [5.54, 0.71, 37.42], [4.35, 6.48, 36.6], [4.35, 2.65, 36.6], [1.93, 6.65, 36.47], [1.93, 2.49, 36.47], [5.35, 6.34, 34.38], [5.35, 2.79, 34.38], [0.92, 6.48, 34.26], [0.93, 2.66, 34.26], [2.13, 4.57, 33.41], [4.43, 4.57, 33.29], [4.27, 0.69, 32.98], [1.62, 0.72, 33.03], [5.11, 4.67, 31.11], [0.94, 4.67, 30.93], [1.1, 0.77, 30.79], [5.62, 0.83, 30.58], [4.13, 6.69, 30.39], [4.22, 2.68, 30.26], [1.93, 6.74, 29.59], [1.97, 2.56, 29.73]], "relaxed_positions_A": [[1.71, 5.77, 6.65], [1.71, 2.04, 7.19], [3.79, 0.32, 7.41], [6.47, 0.32, 7.41], [1.71, 4.05, 7.99], [1.71, 7.63, 8.08], [3.89, 3.42, 8.2], [6.36, 3.42, 8.2], [3.09, 5.75, 8.77], [0.33, 5.75, 8.77], [5.13, 1.41, 8.76], [5.13, 4.99, 9.38], [2.98, 1.25, 9.6], [0.44, 1.25, 9.6], [5.13, 7.21, 9.99], [1.71, 3.67, 10.17], [5.13, 2.98, 10.55], [1.71, 7.03, 10.87], [3.86, 5.31, 11.21], [6.39, 5.31, 11.21], [1.71, 1.48, 11.47], [1.71, 5.08, 11.99], [3.86, 0.91, 12.02], [6.39, 0.91, 12.02], [2.99, 3.23, 12.39], [0.43, 3.23, 12.39], [5.13, 6.76, 12.46], [5.13, 2.6, 12.91], [2.99, 6.51, 13.23], [0.43, 6.51, 13.23], [5.13, 4.8, 13.63], [1.71, 1.16, 13.78], [5.13, 0.53, 14.24], [1.71, 4.6, 14.39], [3.85, 2.89, 14.78], [6.4, 2.89, 14.78], [1.71, 6.79, 15.11], [1.71, 2.63, 15.55], [3.85, 6.17, 15.63], [6.4, 6.17, 15.63], [2.99, 0.78, 15.97], [0.43, 0.78, 15.97], [5.13, 4.32, 16.05], [5.13, 0.16, 16.49], [2.99, 4.06, 16.82], [0.43, 4.06, 16.82], [5.13, 2.35, 17.21], [1.71, 6.43, 17.36], [5.13, 5.79, 17.82], [1.71, 2.16, 17.97], [3.85, 0.45, 18.37], [6.4, 0.45, 18.37], [1.71, 4.35, 18.69], [1.71, 0.19, 19.14], [3.85, 3.72, 19.21], [6.4, 3.72, 19.21], [2.99, 6.05, 19.56], [0.43, 6.05, 19.56], [5.13, 1.88, 19.63], [5.13, 5.42, 20.08], [2.99, 1.62, 20.4], [0.43, 1.62, 20.4], [5.13, 7.62, 20.8], [1.71, 3.98, 20.95], [5.13, 3.35, 21.41], [1.71, 7.42, 21.56], [3.85, 5.71, 21.95], [6.4, 5.71, 21.95], [1.71, 1.91, 22.28], [1.71, 5.45, 22.73], [3.85, 1.29, 22.81], [6.4, 1.29, 22.81], [2.98, 3.61, 23.14], [0.44, 3.61, 23.14], [5.13, 7.14, 23.2], [5.13, 3.0, 23.68], [2.98, 6.91, 23.96], [0.45, 6.91, 23.95], [5.13, 5.19, 24.38], [1.7, 1.54, 24.63], [5.13, 0.87, 25.01], [1.71, 5.03, 25.17], [3.83, 3.24, 25.52], [6.42, 3.23, 25.52], [1.71, 7.26, 25.8], [1.71, 3.12, 26.44], [3.79, 6.57, 26.34], [6.48, 6.57, 26.35], [2.97, 1.15, 26.92], [0.46, 1.16, 26.96], [5.13, 4.67, 26.84], [5.13, 0.53, 27.22], [3.07, 4.38, 27.63], [0.33, 4.34, 27.64], [5.08, 2.62, 27.87], [5.15, 6.32, 28.4], [5.37, 6.34, 54.79], [5.38, 2.79, 54.79], [0.7, 6.35, 53.91], [0.7, 2.77, 53.91], [2.2, 4.56, 54.15], [4.48, 4.57, 53.69], [4.42, 0.72, 53.42], [1.7, 0.71, 53.35], [5.04, 4.57, 51.45], [0.92, 4.56, 51.6], [1.01, 0.71, 51.17], [5.55, 0.71, 50.97], [4.34, 6.48, 50.21], [4.34, 2.65, 50.2], [1.93, 6.64, 50.08], [1.92, 2.49, 50.08], [5.34, 6.34, 47.99], [5.34, 2.79, 47.99], [0.92, 6.5, 47.87], [0.93, 2.63, 47.87], [2.12, 4.56, 47.05], [4.43, 4.57, 46.86], [4.31, 0.71, 46.62], [1.64, 0.71, 46.62], [5.06, 4.56, 44.65], [0.9, 4.57, 44.65], [1.01, 0.71, 44.41], [5.53, 0.71, 44.22], [4.34, 6.48, 43.4], [4.34, 2.65, 43.4], [1.93, 6.64, 43.27], [1.92, 2.49, 43.28], [5.34, 6.34, 41.19], [5.34, 2.79, 41.19], [0.92, 6.5, 41.06], [0.93, 2.63, 41.06], [2.12, 4.56, 40.24], [4.43, 4.57, 40.06], [4.31, 0.71, 39.82], [1.64, 0.71, 39.81], [5.06, 4.56, 37.84], [0.9, 4.57, 37.84], [1.01, 0.71, 37.6], [5.53, 0.71, 37.41], [4.34, 6.48, 36.6], [4.34, 2.65, 36.59], [1.93, 6.64, 36.47], [1.92, 2.49, 36.47], [5.34, 6.34, 34.38], [5.34, 2.79, 34.38], [0.92, 6.48, 34.26], [0.92, 2.64, 34.26], [2.11, 4.56, 33.41], [4.42, 4.57, 33.28], [4.29, 0.7, 32.98], [1.63, 0.71, 33.02], [5.13, 4.67, 31.11], [0.99, 4.66, 30.93], [1.09, 0.76, 30.79], [5.61, 0.82, 30.53], [4.14, 6.67, 30.37], [4.21, 2.69, 30.28], [1.93, 6.73, 29.58], [1.97, 2.54, 29.71]], "largest_force_eV_per_A": 0.011}, "notes_on_the_results": {"warnings": ["YF₃'s bare levels, and so the dipole, are those of its partly filled plane, and may be far from a real surface's. So may the line-up, where the crystals hardly bond."]}, "run_times": ["structure search with the learned potential PET-MAD and D3 (160 atoms): 634 s on 16 vCPUs (AMD EPYC).", "r²SCAN+rVV10 potentials and edges of a bulk crystal in our DFT code, 2 runs (16 atoms): 5 to 11 s each on 16 vCPUs (AMD EPYC).", "HSE06 band edges of a bulk crystal in our DFT code, 2 runs (16 atoms): 9 to 12 s each on 16 vCPUs (AMD EPYC, Intel Xeon).", "r²SCAN+rVV10 relaxation of a slab in our DFT code, 3 runs (64 to 160 atoms): 54 to 314 s each on 16 vCPUs (AMD EPYC).", "r²SCAN+rVV10 single point of a slab in our DFT code, 3 runs (64 to 160 atoms): 63 to 284 s each on 16 vCPUs (AMD EPYC)."]}